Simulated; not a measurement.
{"material": "Fd-3m TiW(100) [bcc (100)] on Pa-3 MgSe₂(100)", "family": "metals on semiconductors and insulators", "design": {"substrate": "MgSe2", "film": "TiW", "fit": 1}, "method": "One abrupt interface between two stoichiometric slabs in vacuum, at 0 K, with the film strained to the substrate. Indices are on the axes of each space group's standard setting. Each crystal was relaxed beforehand in r²SCAN+rVV10 in VASP. The learned potential PET-MAD ranked its faces and endings, and with D3 chose the arrangement, and but for magnetic metals and some other magnets set the film's thinning and inner displacements and each slab's far face, which DFT holds as they are. r²SCAN+rVV10 in our DFT code (PAW, 480 eV, dipole correction) relaxed up to 6 Å on each side of the interface, and the same atoms of each slab alone, for up to three pairs of endings. The values are those of the pair with the highest work of separation less the cost of its two cuts, which is the potential's less what the bare slabs gain in DFT. Band edges are those of the unstrained bulk crystals in HSE06, plus any spin–orbit shift from r²SCAN in VASP, lined up by the atoms' potentials in each slab's middle, and followed to the interface along any field there.", "check_against_measurements": {"summary": "The barriers were compared with published measurements on 249 pairs, whatever face was measured and with a pair's two barriers related by its measured gap, and were 0.45 eV off for electrons and 0.53 for holes (root mean square), with the largest misses on wide gaps. Their differences between two substrates under one metal beat predicting none, though for electrons only narrowly without the gaps of over 5 eV, but those between two metals on one substrate didn't: they were 0.44 eV off against 0.38, though 70% of those measured at 0.2 eV or more had the right sign. The works were compared with those of 62 pairs, mostly from liquid drops on ceramics or glass and then raised by 28% (the median by which the solid metals' calculated surface energies exceed their liquids' measured surface tensions), and were 0.76 J/m² too high on average, most of all on nitrides, SiC and diamond, and their differences were worse than predicting none (1.04 against 0.54 J/m²). The dipole is unchecked. Where two metals' barriers were calculated to differ by 0.65 eV or more, the measured difference was typically a third of that, so a ranking of metals is the calculation's, and may not hold in real contacts. The 25 electron barriers that were calculated at 0.6 eV or less, with 1.5 eV or more for holes, were 0.5 eV too low on average. About a fifth of the library was added after this comparison: most of its magnets, ordered alloys and semimetals, every crystal of over 24 atoms, and those with Pr, Nd or a noble gas. Eleven electron barriers with those metals, seven of them Cr's, were then 0.77 eV off, or 0.43 without Cr on BN, which was 2.2 eV too low. Three more were stopped unfinished.", "properties": {"electron barrier": {"bar": "missed, with an error in a change of substrate of 0.63 eV, against a bar of 0.40 and 1.31 for predicting no change", "least_change_taken_as_resolved": "0.65 eV"}, "hole barrier": {"bar": "missed, with an error in a change of substrate of 0.80 eV, against a bar of 0.40 and 1.71 for predicting no change", "least_change_taken_as_resolved": "0.8 eV"}}, "failed": {"a barrier's change between two metals on one substrate": "an error of 0.44 eV, against a bar of 0.40 and 0.38 for predicting no change", "work of separation": "an error in a change of 1.04 J/m², against a bar of 0.45 and 0.54 for predicting no change"}}, "known_limit": "Against measurements of liquid metals on crystals with a gap, this method's works of separation did worse than predicting no change. They are those of ideal, clean faces, and can be many times the measured ones, above all on diamond, SiC and nitrides.", "warnings": ["TiW is a small ordered cell, which stands for a crystal whose mixed atoms are usually disordered.", "Nothing tests how far the two crystals would react in time, or whether this interface could be grown. Other faces, endings or oxygen contents can give very different values."], "caution": "Some of these results are doubtful; see the notes after them.", "substrate": {"formula": "MgSe2", "space_group": "Pa-3", "lattice_lengths_A": [6.441, 6.441, 6.441], "face": "(100)", "cells_in_the_ending": 1, "outer_planes_before_relaxing": "Se₂, Mg₂ at 0.7 Å, Se₂ at 1.4 Å", "on_the_relaxed_bare_face": "each element's outermost atom lies at a depth of 0.0 Å for Se and 0.9 Å for Mg", "hse06_gap_eV": 2.67, "r2scan_rvv10_gap_without_spin_orbit_coupling_eV": 2.09, "spin_orbit_coupling_included": true, "bare_ionisation_energy_eV": 5.95, "bare_electron_affinity_eV": 3.29}, "film": {"formula": "TiW", "space_group": "Fd-3m", "lattice_lengths_A": [6.341, 6.341, 6.341], "face": "(100)", "cells_in_the_ending": 1, "outer_planes_before_relaxing": "TiW, TiW at 1.6 Å", "on_the_relaxed_bare_face": "each element's outermost atom lies at a depth of 0.0 Å for Ti and 0.2 Å for W", "note": "The lattice lengths are the unstrained crystal's, and the bare levels the strained film's.", "bare_work_function_eV": 3.75}, "fit": "2 cells of TiW(100) on 1 of MgSe₂(100), with [010] along [010], in 41.5 Å² and 68 atoms; the film is strained by +1.6% and +1.6% in the plane and −2.1% along its normal", "values": {"electron_barrier_eV": 2.06, "hole_barrier_eV": 0.61, "work_of_separation_J_per_m2": 3.71, "shortest_distance_across_A": 2.51, "interface_dipole_eV": -1.59}, "standard_errors": {}, "definitions": {"electron_barrier_eV": "The substrate's conduction edge less the Fermi level.", "hole_barrier_eV": "The Fermi level less the substrate's valence edge.", "work_of_separation_J_per_m2": "The energy to part the interface into two relaxed slabs, with the film still strained.", "shortest_distance_across_A": "The shortest distance between an atom of the substrate and one of the film.", "interface_dipole_eV": "How far joining raises the film's levels against the substrate's, from where a common vacuum level puts them."}, "search": ["the learned potential PET-MAD, with D3's dispersion, relaxed 32 placings, and has a work of separation of 4.12 J/m² for this one", "MgSe₂ ends, before relaxing and in one cell of its face, in Se₂, Mg₂ at 0.7 Å, Se₂ at 1.4 Å", "TiW ends, before relaxing and in one cell of its face, in TiW, TiW at 1.6 Å", "TiW's indices are on its ordered cell's axes, and its (100) is the (100) face of its parent bcc"], "other_endings": [], "bonding": "shortest distance across 2.51 Å (Ti–Se, the film's atom first); contacts within 1.17 times their covalent radii and 0.7 Å of both atoms' shortest: Ti–Se 16.9 per nm² at 2.51–2.71 Å, W–Se 16.9 per nm² at 2.60–2.72 Å", "structure": {"cell_A": [[6.441, 0.0, 0.0], [0.0, 6.441, 0.0], [0.0, 0.0, 43.2]], "symbols": "Se Se Mg Mg Se Se Se Se Mg Mg Se Se Se Se Mg Mg Se Se Se Se Mg Mg Se Se Se Se Mg Mg Se Se Se Se Mg Mg Se Se Ti W Ti W Ti W Ti W Ti W Ti W Ti W Ti W Ti W Ti W Ti W Ti W Ti W Ti W Ti W Ti W", "substrate_atoms": 36, "positions_from_the_learned_potential_A": [[3.93, 4.03, 6.54], [5.73, 0.81, 6.54], [6.32, 3.25, 7.47], [3.34, 0.03, 7.47], [2.53, 2.61, 7.86], [0.69, 5.83, 7.86], [3.93, 5.73, 9.89], [5.73, 2.51, 9.89], [0.03, 6.42, 10.49], [3.18, 3.2, 10.48], [2.53, 0.69, 11.21], [0.69, 3.91, 11.21], [3.91, 3.91, 13.06], [5.76, 0.69, 13.06], [0.0, 3.22, 13.75], [3.22, 0.0, 13.75], [2.53, 2.53, 14.43], [0.69, 5.76, 14.43], [3.91, 5.76, 16.28], [5.76, 2.53, 16.28], [0.0, 0.0, 16.97], [3.22, 3.22, 16.97], [2.53, 0.69, 17.65], [0.69, 3.91, 17.65], [4.12, 3.76, 19.56], [5.54, 0.54, 19.58], [0.07, 2.91, 19.96], [3.14, 6.13, 19.96], [1.82, 1.45, 21.49], [1.39, 4.68, 21.48], [4.65, 4.97, 23.7], [4.98, 1.76, 23.7], [6.13, 0.05, 21.98], [3.52, 3.27, 21.96], [1.59, 0.12, 24.64], [1.59, 3.35, 24.62], [4.81, 3.36, 36.66], [1.59, 3.34, 36.43], [6.41, 1.74, 35.14], [6.42, 4.96, 35.12], [1.58, 3.35, 33.56], [4.81, 3.35, 33.53], [6.42, 4.96, 31.98], [6.42, 1.74, 31.98], [4.81, 3.35, 30.45], [1.59, 3.34, 30.45], [6.43, 1.74, 28.86], [6.42, 4.95, 28.89], [1.59, 3.34, 27.35], [4.81, 3.34, 27.33], [6.28, 4.93, 25.63], [6.4, 1.77, 25.86], [1.58, 0.14, 36.66], [4.81, 0.12, 36.43], [3.19, 4.96, 35.14], [3.2, 1.74, 35.12], [4.8, 0.12, 33.56], [1.59, 0.13, 33.53], [3.2, 1.74, 31.98], [3.2, 4.96, 31.98], [1.59, 0.12, 30.45], [4.81, 0.12, 30.45], [3.19, 4.95, 28.86], [3.19, 1.73, 28.89], [4.81, 0.12, 27.35], [1.59, 0.12, 27.34], [3.34, 1.73, 25.63], [3.22, 4.94, 25.86]], "relaxed_positions_A": [[3.93, 4.03, 6.54], [5.73, 0.81, 6.54], [6.32, 3.25, 7.47], [3.34, 0.03, 7.47], [2.53, 2.61, 7.86], [0.69, 5.83, 7.86], [3.93, 5.73, 9.89], [5.73, 2.51, 9.89], [0.03, 6.42, 10.49], [3.18, 3.2, 10.48], [2.53, 0.69, 11.21], [0.69, 3.91, 11.21], [3.91, 3.91, 13.06], [5.76, 0.69, 13.06], [0.0, 3.22, 13.75], [3.22, 0.0, 13.75], [2.53, 2.53, 14.43], [0.69, 5.76, 14.43], [3.91, 5.76, 16.28], [5.76, 2.53, 16.28], [0.0, 0.0, 16.97], [3.22, 3.22, 16.97], [2.53, 0.69, 17.65], [0.69, 3.91, 17.65], [4.14, 3.75, 19.59], [5.51, 0.53, 19.6], [0.11, 2.88, 19.95], [3.1, 6.1, 19.96], [1.91, 1.42, 21.51], [1.28, 4.65, 21.5], [4.61, 5.04, 23.73], [5.03, 1.84, 23.73], [6.14, 0.13, 22.01], [3.48, 3.34, 22.0], [1.59, 0.15, 24.73], [1.61, 3.37, 24.72], [4.81, 3.37, 36.77], [1.59, 3.36, 36.54], [6.42, 1.75, 35.24], [6.42, 4.97, 35.22], [1.59, 3.36, 33.67], [4.81, 3.36, 33.63], [6.42, 4.97, 32.09], [6.42, 1.75, 32.09], [4.81, 3.36, 30.53], [1.59, 3.36, 30.54], [6.44, 1.76, 28.95], [6.44, 4.98, 28.97], [1.6, 3.36, 27.43], [4.82, 3.37, 27.43], [6.23, 4.98, 25.65], [6.37, 1.79, 25.96], [1.59, 0.15, 36.77], [4.81, 0.13, 36.54], [3.2, 4.97, 35.24], [3.2, 1.75, 35.22], [4.81, 0.14, 33.67], [1.59, 0.14, 33.63], [3.2, 1.75, 32.09], [3.2, 4.97, 32.09], [1.59, 0.14, 30.54], [4.81, 0.14, 30.54], [3.19, 4.97, 28.95], [3.19, 1.74, 28.97], [4.82, 0.15, 27.44], [1.59, 0.14, 27.45], [3.41, 1.75, 25.64], [3.26, 4.98, 25.96]], "largest_force_eV_per_A": 0.028}, "notes_on_the_results": {"warnings": ["The joined cell has rearranged, moving an atom of Mg in MgSe₂ by 1.4 Å, and another search could end elsewhere.", "The crystals have begun to react or mix, and the values include that. These atoms have lost at least half of their shortest bonds to their own crystal, and are bonded to the other: 3 Se of MgSe₂ (from Mg to Ti) and 1 Se of MgSe₂ (from Se to Ti)."]}, "run_times": ["structure search with the learned potential PET-MAD and D3 (68 atoms): 156 s on 16 vCPUs (AMD EPYC).", "r²SCAN+rVV10 potentials and edges of a bulk crystal in our DFT code (12 atoms): 12 s on 16 vCPUs (Intel Xeon).", "HSE06 band edges of a bulk crystal in our DFT code (12 atoms): 14 s on 16 vCPUs (AMD EPYC).", "r²SCAN+rVV10 relaxation of a slab in our DFT code, 3 runs (32 to 68 atoms): 60 to 278 s each on 16 vCPUs (AMD EPYC, Intel Xeon).", "r²SCAN+rVV10 single point of a slab in our DFT code, 3 runs (32 to 68 atoms): 45 to 203 s each on 16 vCPUs (AMD EPYC)."]}